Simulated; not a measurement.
{"subject": "Diffusion of Cu along the coincidence interface of Ru(0001) with O-terminated α-quartz SiO2(0001)", "series": ["Solutes and the host's own atoms diffusing along the coincidence interface of Ru(0001) with O-terminated α-quartz SiO2(0001), in which the moving element changes", "Diffusion of Cu along interfaces of Ru (hcp), in which the liner or cap changes"], "method": "Plane-wave PAW r²SCAN, at a cutoff of 540 eV, with no spin–orbit coupling, zero-point energy, tunnelling or entropy. The periodic cell has 159 sites and one defect, 9.8 Å from its images. Its size is fixed, as are the atoms at its second interface, 14.3 Å away through the Ru and 11.1 Å on the other side. The perfect crystal's cell has 96 sites, and meshes that are about as dense. A learned potential proposed the defect's forms and the hops between them, some of several atoms at once, from 4.5 Å into the Ru, where heights are negative, to 1.0 Å beyond the interface. The guest wasn't tried on the sites of the SiO2 or inside that, where it may lie lower. An optimiser of ours then relaxed on r²SCAN's forces the forms that might be lowest, and the forms and saddles of the lowest routes, aiming at 0.03 eV/Å, on 6 k-points and with a Gaussian smearing of 0.25 eV. Those runs had no spin. It passed by those of the host's hops that the potential, corrected by the case's DFT results, put about 0.3 eV or more under their route's top. For some lesser hop it found only a path that stays under the route's top, and no saddle. Each relaxed hop was traced from end to end, in steps that move no atom by more than about 1 Å, so a short one may have no points but its ends and its top. No frequencies were calculated. Each energy is a single point on 31 k-points, with a search for lower electronic states, extrapolated from a smearing of 0.15 eV. There the program solves a few k-points and interpolates to the rest, and the search's trials take a coarser mesh. The other methods are such single points on r²SCAN's deciding structures, on 31 k-points, scaled to their own volume of Ru: PBEsol (510 eV, lengths × 0.9954) and RPBE (510 eV, lengths × 1.0116). Lengths, charges and moments are r²SCAN's. A route is a chain of hops that carries Cu on without end, at least partly along the named direction, and its migration barrier is its highest point over that defect's lowest form. A guest and its vacancy or extra atom travel together, within about half the cell's width, so routes on which they part are left out. Each activation energy counts from the lowest state in its own cell, so where the interface binds the mover it can have a higher one than the crystal and still carry more. An activation energy adds the cost of forming that defect from the lowest state of Cu in the same cell, with the host's atoms taken from or given to the perfect crystal.", "known_errors": "In random cases without a gap, a second search, twice as hard and on another potential, changed the easiest direction's value by 0.03 eV on average (2% of the mean value), and by over 0.1 eV in 4 of 32, and the other direction's by 0.02 eV on average (1% of the mean value), and by over 0.1 eV in 3 of 32. In tests, mostly of metals' grain boundaries, a new search in a cell of about twice the area changed the easiest direction's value by 0.15 eV on average (8% of the mean value), and by over 0.1 eV in 7 of 12, and the other direction's by 0.13 eV on average (6% of the mean value), and by over 0.1 eV in 3 of 11. One ordered boundary or interface at 0 K isn't a real one, which is more disordered and has many routes.", "lab_check": "This sort missed its lab check, of activation energies along wires' interfaces. Differences between liners or caps were off by 0.39 eV, or 128% of their measured size. Real liners and caps are often amorphous, and ours are crystals.", "clean_interface": {"method": "r²SCAN", "surface_cells_of_wire_and_partner": [13, 4], "angle_between_their_shortest_lattice_vectors_deg": 13.9, "wire_strain_percent": 0, "partner_principal_strains_percent": [-0.9, -0.9], "wire_thickness_A": 14.3, "partner_thickness_A": 11.2, "wire_atoms_in_a_full_layer": 13, "wire_atoms_added_at_the_interface": 0, "wires_outer_layers": [{"atoms": 13, "spacing_from_the_partners_first_layer_A": 1.63}], "pairs_across_the_interface": {"Ru-O": {"shortest_A": 1.97, "within_2.54_A": {"pairs_per_nm2": 19.4, "mean_A": 2.16}}, "Ru-Si": {"shortest_A": 2.73, "within_3.08_A": {"pairs_per_nm2": 4.9, "mean_A": 2.97}}}, "work_of_parting_one_layer_within_the_wire_J_m2": 5.56, "found_by": "learned potentials' searches over translations and the number of the wire's atoms, with the lowest forms relaxed in r²SCAN. The orientation and termination were chosen, and the interface was kept sharp."}, "doubts": ["Some of these results are doubtful; see the notes after them."], "in_the_perfect_crystal": [{"defect": "Cu on a site", "searched": {"PET-MAD": {"starts": 5, "forms": 1}, "r²SCAN": {"forms": 1}}, "forms": [{"form": "A", "Cu": {"neighbours_A": {"Ru": [2.65, 2.65, 2.65, 2.65, 2.65, 2.65, 2.71, 2.71, 2.71, 2.71, 2.71, 2.71]}, "next_atom_beyond_those_A": 3.78, "Voronoi_volume_A3": 13.6, "from_the_nearest_Ru_site_A": 0.0, "Bader_charge_e": 0.07}, "over_the_lowest_form_eV": {"r²SCAN": 0.0}}], "lowest_form_over_the_lowest_state_of_Cu_here_eV": {"r²SCAN": 0.0, "PBEsol": 0.0, "RPBE": 0.0}}, {"defect": "Cu in place of Ru, with one Ru vacancy", "searched": {"PET-MAD": {"starts": 40, "forms": 9, "paths": 29}, "r²SCAN": {"forms": 6, "paths": 2, "further_tops_looked_at": 2}}, "forms": [{"form": "A", "Cu": {"neighbours_A": {"Ru": [2.62, 2.62, 2.65, 2.67, 2.67, 2.67, 2.67, 2.7, 2.7, 2.72, 2.72]}, "next_atom_beyond_those_A": 3.76, "Voronoi_volume_A3": 14.6, "from_the_nearest_Ru_site_A": 0.03, "Bader_charge_e": 0.06}, "emptiest_Ru_site_before_it_was_emptied": {"neighbours_A": {"Ru": [2.64, 2.64, 2.64, 2.64, 2.64, 2.64, 2.7, 2.7, 2.7, 2.7, 2.7, 2.7]}, "next_atom_beyond_those_A": 3.78, "Voronoi_volume_A3": 13.5}, "nearest_atom_to_that_site_now_A": 2.61, "Cu_to_that_A": 2.62, "over_the_lowest_form_eV": {"r²SCAN": 0.0}}, {"form": "B", "Cu": {"neighbours_A": {"Ru": [2.64, 2.64, 2.64, 2.64, 2.65, 2.65, 2.69, 2.7, 2.71, 2.72, 2.76]}, "next_atom_beyond_those_A": 3.75, "Voronoi_volume_A3": 14.6, "from_the_nearest_Ru_site_A": 0.02, "Bader_charge_e": 0.05}, "emptiest_Ru_site_before_it_was_emptied": {"neighbours_A": {"Ru": [2.64, 2.64, 2.64, 2.64, 2.64, 2.64, 2.7, 2.7, 2.7, 2.7, 2.7, 2.7]}, "next_atom_beyond_those_A": 3.78, "Voronoi_volume_A3": 13.5}, "nearest_atom_to_that_site_now_A": 2.61, "Cu_to_that_A": 2.69, "over_the_lowest_form_eV": {"r²SCAN": 0.03}}], "lowest_form_over_the_lowest_state_of_Cu_here_eV": {"r²SCAN": 2.62, "PBEsol": 2.84, "RPBE": 2.45}, "main_hops": [{"hop": 1, "between_forms": ["A", "A"], "atoms_that_move_A": [["Cu", 2.59]], "Cu_at_the_top": {"neighbours_A": {"Ru": [2.42, 2.42, 2.42, 2.42]}, "next_atom_beyond_those_A": 2.97, "Voronoi_volume_A3": 17.1, "Bader_charge_e": 0.15}, "top_over_its_two_ends_eV": {"r²SCAN": [1.29, 1.29]}, "top_over_the_lowest_form_eV": {"r²SCAN": 1.29}}, {"hop": 2, "between_forms": ["A", "B"], "atoms_that_move_A": [["Ru", 2.6]], "Ru_at_the_top": {"neighbours_A": {"Ru": [2.42, 2.45, 2.46], "Cu": [2.48]}, "next_atom_beyond_those_A": 2.92, "Voronoi_volume_A3": 17.2, "Bader_charge_e": 0.05}, "top_over_its_two_ends_eV": {"r²SCAN": [2.12, 2.09]}, "top_over_the_lowest_form_eV": {"r²SCAN": 2.12}}], "lowest_route_in_any_direction": {"hops_in_a_repeat": 6, "repeat_A": 4.26, "highest_hop": 2, "migration_barrier_eV": {"r²SCAN": 2.12, "PBEsol": 2.18, "RPBE": 1.98}}}, {"defect": "Cu as an interstitial, or on a site beside an interstitial Ru atom", "not_calculated": "The learned potential put this defect's forms, and any routes that it found, over 1 eV above another's."}], "at_the_interface": [{"defect": "Cu on a site", "searched": {"PET-MAD": {"starts": 42, "forms": 26}, "r²SCAN": {"forms": 3}}, "forms": [{"form": "A", "Cu": {"height_A": -0.83, "neighbours_A": {"O": [1.99]}, "next_atom_beyond_those_A": 2.48, "Voronoi_volume_A3": 13.2, "from_the_nearest_Ru_site_A": 0.17, "Bader_charge_e": 0.29}, "over_the_lowest_form_eV": {"r²SCAN": 0.0}}, {"form": "B", "Cu": {"height_A": -0.81, "neighbours_A": {"Ru": [2.56, 2.63, 2.64, 2.66, 2.67, 2.69, 2.7, 2.72, 2.72], "O": [2.86, 3.07, 3.2]}, "next_atom_beyond_those_A": 3.36, "Voronoi_volume_A3": 15.3, "from_the_nearest_Ru_site_A": 0.13, "Bader_charge_e": 0.17}, "over_the_lowest_form_eV": {"r²SCAN": 0.02}}], "lowest_form_over_the_lowest_state_of_Cu_here_eV": {"r²SCAN": 0.0, "PBEsol": 0.0, "RPBE": 0.0}}, {"defect": "Cu in place of Ru, with one Ru vacancy", "searched": {"PET-MAD": {"starts": 292, "forms": 322, "paths": 339}, "r²SCAN": {"forms": 25, "paths": 14, "further_tops_looked_at": 14}}, "forms": [{"form": "A", "Cu": {"height_A": -0.81, "neighbours_A": {"Ru": [2.54, 2.62, 2.63, 2.66, 2.69, 2.71, 2.72, 2.72], "O": [2.81]}, "next_atom_beyond_those_A": 3.18, "Voronoi_volume_A3": 16.3, "from_the_nearest_Ru_site_A": 0.15, "Bader_charge_e": 0.18}, "emptiest_Ru_site_before_it_was_emptied": {"height_A": -0.76, "neighbours_A": {"O": [2.07, 2.13]}, "next_atom_beyond_those_A": 2.55, "Voronoi_volume_A3": 12.5}, "nearest_atom_to_that_site_now_A": 1.68, "Cu_to_that_A": 2.69, "over_the_lowest_form_eV": {"r²SCAN": 0.0}}, {"form": "B", "Cu": {"height_A": -0.66, "neighbours_A": {"O": [2.03]}, "next_atom_beyond_those_A": 2.65, "Voronoi_volume_A3": 15.0, "from_the_nearest_Ru_site_A": 0.23, "Bader_charge_e": 0.36}, "emptiest_Ru_site_before_it_was_emptied": {"height_A": -0.76, "neighbours_A": {"O": [2.07, 2.13]}, "next_atom_beyond_those_A": 2.55, "Voronoi_volume_A3": 12.5}, "nearest_atom_to_that_site_now_A": 1.73, "Cu_to_that_A": 2.7, "host_atoms_well_off_their_sites": 1, "over_the_lowest_form_eV": {"r²SCAN": 0.59}}, {"form": "C", "Cu": {"height_A": -0.67, "neighbours_A": {"O": [2.02]}, "next_atom_beyond_those_A": 2.67, "Voronoi_volume_A3": 14.9, "from_the_nearest_Ru_site_A": 0.24, "Bader_charge_e": 0.38}, "emptiest_Ru_site_before_it_was_emptied": {"height_A": -0.7, "neighbours_A": {"O": [2.11, 2.15]}, "next_atom_beyond_those_A": 2.56, "Voronoi_volume_A3": 12.9}, "nearest_atom_to_that_site_now_A": 1.98, "Cu_to_that_A": 2.73, "over_the_lowest_form_eV": {"r²SCAN": 1.03}}, {"form": "D", "Cu": {"height_A": -0.68, "neighbours_A": {"O": [1.99, 2.14]}, "next_atom_beyond_those_A": 2.63, "Voronoi_volume_A3": 13.7, "from_the_nearest_Ru_site_A": 0.21, "Bader_charge_e": 0.48}, "emptiest_Ru_site_before_it_was_emptied": {"height_A": -0.65, "neighbours_A": {"O": [2.22, 2.22]}, "next_atom_beyond_those_A": 2.55, "Voronoi_volume_A3": 13.4}, "nearest_atom_to_that_site_now_A": 2.35, "Cu_to_that_A": 2.67, "over_the_lowest_form_eV": {"r²SCAN": 1.08}}], "lowest_form_over_the_lowest_state_of_Cu_here_eV": {"r²SCAN": 0.35, "PBEsol": 0.35, "RPBE": 0.22}, "main_hops": [{"hop": 1, "between_forms": ["C", "D"], "atoms_that_move_A": [["Cu", 2.53]], "Cu_at_the_top": {"height_A": -0.7, "neighbours_A": {"O": [1.88]}, "next_atom_beyond_those_A": 2.39, "Voronoi_volume_A3": 16.8, "Bader_charge_e": 0.44}, "top_over_its_two_ends_eV": {"r²SCAN": [0.67, 0.62]}, "top_over_the_lowest_form_eV": {"r²SCAN": 1.7}}, {"hop": 2, "between_forms": ["one that isn't listed", "one that isn't listed"], "atoms_that_move_A": [["Ru", 2.66], ["O", 0.81]], "Ru_at_the_top": {"height_A": -0.7, "neighbours_A": {"O": [2.01, 2.17]}, "next_atom_beyond_those_A": 2.42, "Voronoi_volume_A3": 14.8, "Bader_charge_e": 0.61, "moment_muB": 1.3}, "top_over_the_lowest_form_eV": {"r²SCAN": 2.34}}, {"hop": 3, "between_forms": ["one that isn't listed", "one that isn't listed"], "atoms_that_move_A": [["Ru", 2.8]], "Ru_at_the_top": {"height_A": -0.71, "neighbours_A": {"O": [2.2, 2.34], "Ru": [2.35, 2.4, 2.83], "Cu": [2.62]}, "next_atom_beyond_those_A": 2.91, "Voronoi_volume_A3": 15.0, "Bader_charge_e": 0.48, "moment_muB": 0.65}, "top_over_the_lowest_form_eV": {"r²SCAN": 2.37}}, {"hop": 4, "between_forms": ["B", "C"], "atoms_that_move_A": [["Ru", 2.92]], "Ru_at_the_top": {"height_A": -0.83, "neighbours_A": {"O": [1.95], "Ru": [2.31, 2.38]}, "next_atom_beyond_those_A": 2.62, "Voronoi_volume_A3": 15.3, "Bader_charge_e": 0.43, "moment_muB": 1.05}, "top_over_its_two_ends_eV": {"r²SCAN": [1.8, 1.36]}, "top_over_the_lowest_form_eV": {"r²SCAN": 2.4}}], "lowest_route_along_[2-1-10]": {"hops_in_a_repeat": 16, "repeat_A": {"[2-1-10]": 6.76, "[01-10]": 7.03}, "highest_hop": 4, "migration_barrier_eV": {"r²SCAN": 2.4, "PBEsol": 2.62, "RPBE": 2.49}}, "lowest_route_along_[01-10]": {"hops_in_a_repeat": 16, "repeat_A": {"[2-1-10]": 6.76, "[01-10]": 7.03}, "highest_hop": 4, "migration_barrier_eV": {"r²SCAN": 2.4, "PBEsol": 2.62, "RPBE": 2.49}}}, {"defect": "Cu as an interstitial, or on a site beside an interstitial Ru atom", "searched": {"PET-MAD": {"starts": 310, "forms": 128, "paths": 355}, "r²SCAN": {"forms": 5, "paths": 5, "further_tops_looked_at": 8}}, "forms": [{"form": "A", "Cu": {"height_A": 1.29, "neighbours_A": {"O": [1.84, 1.87]}, "next_atom_beyond_those_A": 2.32, "Voronoi_volume_A3": 13.2, "from_the_nearest_Ru_site_A": 2.54, "Bader_charge_e": 0.77}, "host_atoms_well_off_their_sites": 3, "over_the_lowest_form_eV": {"r²SCAN": 0.0}}, {"form": "B", "Cu": {"height_A": 1.01, "neighbours_A": {"O": [1.93, 1.94]}, "next_atom_beyond_those_A": 2.41, "Voronoi_volume_A3": 13.3, "from_the_nearest_Ru_site_A": 2.27, "Bader_charge_e": 0.57}, "host_atoms_well_off_their_sites": 2, "over_the_lowest_form_eV": {"r²SCAN": 0.14}}, {"form": "C", "Cu": {"height_A": 1.1, "neighbours_A": {"O": [1.94, 2.11, 2.18]}, "next_atom_beyond_those_A": 2.42, "Voronoi_volume_A3": 11.9, "from_the_nearest_Ru_site_A": 2.34, "Bader_charge_e": 0.61}, "host_atoms_well_off_their_sites": 2, "over_the_lowest_form_eV": {"r²SCAN": 0.41}}], "lowest_form_over_the_lowest_state_of_Cu_here_eV": {"r²SCAN": 0.19, "PBEsol": 0.47, "RPBE": 0.51}, "main_hops": [{"hop": 1, "between_forms": ["C", "B"], "atoms_that_move_A": [["Cu", 4.06]], "Cu_at_the_top": {"height_A": 1.21, "neighbours_A": {"O": [1.84, 1.92]}, "next_atom_beyond_those_A": 2.22, "Voronoi_volume_A3": 12.7, "Bader_charge_e": 0.7}, "top_over_its_two_ends_eV": {"r²SCAN": [0.45, 0.73]}, "top_over_the_lowest_form_eV": {"r²SCAN": 0.86}}], "lowest_route_along_[2-1-10]": {"hops_in_a_repeat": 5, "repeat_A": {"[2-1-10]": 9.46, "[01-10]": 2.34}, "highest_hop": 1, "migration_barrier_eV": {"r²SCAN": 0.86, "PBEsol": 0.75, "RPBE": 0.79}}, "lowest_route_along_[01-10]": {"hops_in_a_repeat": 5, "repeat_A": {"[2-1-10]": 9.46, "[01-10]": 2.34}, "highest_hop": 1, "migration_barrier_eV": {"r²SCAN": 0.86, "PBEsol": 0.75, "RPBE": 0.79}}}], "result": {"in the perfect crystal": {"carried_in_r²SCAN_by": "Cu in place of Ru, with one Ru vacancy", "activation_energy_eV": {"r²SCAN": 4.74, "PBEsol": 5.02, "RPBE": 4.43}}, "along [2-1-10]": {"carried_in_r²SCAN_by": "Cu as an interstitial, or on a site beside an interstitial Ru atom", "activation_energy_eV": {"r²SCAN": 1.06, "PBEsol": 1.22, "RPBE": 1.3}}, "along [01-10]": {"carried_in_r²SCAN_by": "Cu as an interstitial, or on a site beside an interstitial Ru atom", "activation_energy_eV": {"r²SCAN": 1.06, "PBEsol": 1.22, "RPBE": 1.3}}, "easiest_direction_less_the_perfect_crystal_eV": {"r²SCAN": -3.69, "PBEsol": -3.8, "RPBE": -3.13}, "with_the_segregation_energy_counted": {"about": "That difference plus the segregation energy is the change in the activation energy of the flux of Cu, while it's dilute and in equilibrium with the perfect crystal. A strongly bound one soon fills its sites, and then gains less.", "easiest_direction_less_the_perfect_crystal_eV": {"r²SCAN": -4.63, "PBEsol": -4.8, "RPBE": -4.03}, "agreement": "The methods agree on the sign. In r²SCAN, PBEsol and RPBE that flux has a lower activation energy along the interface. They span 0.77 eV, or 16% of the largest."}, "log10_rates": {"about": "The common logarithm of (kT/h) exp(−E/kT), per second, with that activation energy as E. The prefactor is assumed, and entropies and correlation are left out, so it may be off by a few powers of ten.", "at_100_C": {"easiest direction": {"r²SCAN": -1.4, "PBEsol": -3.6, "RPBE": -4.7, "spread": 3.3}, "perfect crystal": {"r²SCAN": -51.1, "PBEsol": -54.9, "RPBE": -46.9, "spread": 8.0}}, "at_400_C": {"easiest direction": {"r²SCAN": 5.2, "PBEsol": 4.0, "RPBE": 3.4, "spread": 1.8}, "perfect crystal": {"r²SCAN": -22.3, "PBEsol": -24.4, "RPBE": -20.0, "spread": 4.4}}}}, "structures": {"of": "Cu as an interstitial, or on a site beside an interstitial Ru atom, at the interface, relaxed in r²SCAN", "cell_A": [[9.4652, 2.342, 0.0], [-6.7608, 7.0261, 0.0], [0.3336, -0.0335, 25.4261]], "interface_at_z_A": 12.71, "symbols": "Si Si Si Si O O O O O O O O Ru Ru Ru Ru Ru Ru Ru Ru Ru Ru Ru Ru Ru O O O O O O O O Si Si Si Si O O O O O O O O Si Si Si Si O O O O O O O O Si Si Si Si O O O O O O O O Si Si Si Si O O O O O O O O Ru Ru Ru Ru Ru Ru Ru Ru Ru Ru Ru Ru Ru Ru Ru Ru Ru Ru Ru Ru Ru Ru Ru Ru Ru Ru Ru Ru Ru Ru Ru Ru Ru Ru Ru Ru Ru Ru Ru Ru Ru Ru Ru Ru Ru Ru Ru Ru Ru Ru Ru Ru Ru Ru Ru Ru Ru Ru Ru Ru Ru Ru Ru Ru Ru Ru Ru Ru Ru Ru Ru Ru Ru Ru Ru Ru Ru Ru Cu", "lowest_form_A": [[6.59, 3.06, 21.91], [3.56, 6.03, 21.89], [2.09, 1.33, 21.9], [-1.09, 5.08, 21.99], [6.25, 1.89, 23.03], [3.45, 4.64, 22.68], [-4.71, 7.05, 22.89], [-0.81, 3.86, 23.06], [-1.66, 6.23, 23.01], [1.81, 2.61, 22.83], [3.22, 7.2, 22.99], [6.55, 4.45, 22.73], [-5.98, 7.07, 24.67], [-0.62, 2.4, 24.72], [-1.95, 4.68, 24.68], [-3.4, 7.06, 24.59], [2.08, 2.41, 24.73], [0.69, 4.68, 24.7], [-0.6, 7.06, 24.65], [4.86, 2.37, 24.68], [3.46, 4.68, 24.66], [2.1, 7.04, 24.68], [7.45, 2.32, 24.74], [6.18, 4.69, 24.66], [4.69, 7.06, 24.67], [-2.23, 7.18, 13.72], [1.7, 4.61, 13.58], [8.81, 2.24, 13.52], [-3.49, 2.87, 13.94], [0.54, 6.94, 13.64], [3.48, 2.51, 13.8], [-4.81, 5.17, 13.85], [-0.82, 2.49, 13.86], [1.07, 5.73, 14.6], [4.27, 1.41, 14.72], [-3.92, 4.22, 14.78], [-0.47, 1.11, 14.6], [5.56, 2.31, 15.23], [2.2, 6.37, 15.55], [1.03, 1.23, 15.18], [-2.63, 4.97, 15.37], [-0.04, 5.02, 15.53], [3.46, 1.01, 16.04], [4.74, 5.92, 16.04], [8.07, 2.98, 15.83], [6.67, 2.49, 16.42], [3.26, 5.85, 16.65], [1.91, 1.0, 16.51], [-1.39, 4.8, 16.38], [-0.0, 8.07, 17.1], [2.91, 4.32, 17.0], [-5.18, 6.6, 17.14], [-1.48, 3.34, 17.06], [-1.43, 5.9, 17.57], [1.64, 2.15, 17.63], [3.22, 6.74, 17.99], [6.31, 3.63, 17.52], [-0.75, 7.2, 18.24], [2.28, 3.5, 18.24], [-5.66, 5.82, 18.47], [-2.26, 2.48, 18.19], [4.86, 1.03, 18.96], [1.19, 4.41, 19.02], [2.59, 8.92, 19.2], [6.15, 5.73, 19.0], [0.38, 6.85, 19.31], [3.42, 3.18, 19.31], [-4.37, 5.7, 19.45], [-1.15, 1.93, 19.22], [1.17, 5.67, 20.05], [4.36, 2.11, 20.04], [-3.54, 4.49, 20.15], [-0.42, 0.82, 20.13], [5.59, 2.95, 20.66], [2.62, 6.12, 20.57], [0.98, 1.35, 20.72], [-2.1, 4.92, 20.75], [0.37, 5.35, 21.4], [3.55, 1.35, 21.21], [5.06, 6.29, 21.37], [8.09, 2.75, 21.36], [8.53, 3.19, 1.29], [-2.31, 3.19, 1.3], [-3.65, 5.55, 1.26], [1.77, 0.84, 1.29], [0.41, 3.19, 1.32], [-0.95, 5.55, 1.28], [-2.29, 7.87, 1.27], [3.12, 3.19, 1.3], [1.76, 5.53, 1.27], [0.41, 7.88, 1.32], [5.82, 3.22, 1.31], [4.47, 5.54, 1.28], [3.1, 7.88, 1.31], [-6.34, 7.12, 3.43], [-0.94, 2.43, 3.44], [-2.3, 4.78, 3.41], [-3.63, 7.12, 3.42], [1.78, 2.43, 3.42], [0.42, 4.78, 3.42], [-0.94, 7.12, 3.43], [4.47, 2.43, 3.42], [3.12, 4.78, 3.43], [1.77, 7.11, 3.43], [7.18, 2.44, 3.44], [5.81, 4.78, 3.43], [4.48, 7.12, 3.42], [8.55, 3.23, 5.56], [-2.28, 3.24, 5.56], [-3.63, 5.58, 5.56], [1.79, 0.89, 5.56], [0.43, 3.24, 5.56], [-0.93, 5.58, 5.56], [-2.28, 7.92, 5.56], [3.14, 3.24, 5.56], [1.78, 5.58, 5.57], [0.43, 7.92, 5.56], [5.84, 3.24, 5.58], [4.49, 5.58, 5.56], [3.14, 7.92, 5.57], [0.45, 0.13, 7.7], [-0.91, 2.48, 7.7], [-2.26, 4.81, 7.7], [-3.61, 7.15, 7.69], [1.79, 2.47, 7.69], [0.43, 4.81, 7.69], [-0.91, 7.16, 7.7], [4.5, 2.47, 7.7], [3.15, 4.82, 7.7], [1.79, 7.16, 7.69], [7.2, 2.48, 7.69], [5.85, 4.81, 7.7], [4.5, 7.15, 7.7], [8.56, 3.27, 9.81], [-2.25, 3.26, 9.83], [-3.62, 5.6, 9.84], [1.83, 0.91, 9.83], [0.45, 3.24, 9.82], [-0.91, 5.63, 9.86], [-2.24, 7.94, 9.83], [3.15, 3.28, 9.81], [1.8, 5.61, 9.8], [0.43, 7.95, 9.83], [5.86, 3.26, 9.86], [4.51, 5.6, 9.85], [3.16, 7.93, 9.81], [-6.34, 7.15, 11.81], [-0.9, 2.5, 11.88], [-2.25, 4.82, 11.84], [-3.52, 7.15, 11.87], [1.84, 2.49, 11.85], [0.5, 4.78, 11.81], [-0.88, 7.15, 12.1], [4.46, 2.49, 11.84], [3.09, 4.84, 11.88], [1.75, 7.18, 11.83], [7.3, 2.51, 11.88], [5.89, 4.88, 11.88], [4.5, 7.21, 11.88], [4.58, 4.01, 14.0]], "top_of_the_easiest_route_A": [[6.59, 3.06, 21.91], [3.56, 6.03, 21.89], [2.09, 1.33, 21.9], [-1.09, 5.08, 21.99], [6.25, 1.89, 23.03], [3.45, 4.64, 22.68], [-4.71, 7.05, 22.89], [-0.81, 3.86, 23.06], [-1.66, 6.23, 23.01], [1.81, 2.61, 22.83], [3.22, 7.2, 22.99], [6.55, 4.45, 22.73], [-5.98, 7.07, 24.67], [-0.62, 2.4, 24.72], [-1.95, 4.68, 24.68], [-3.4, 7.06, 24.59], [2.08, 2.41, 24.73], [0.69, 4.68, 24.7], [-0.6, 7.06, 24.65], [4.86, 2.37, 24.68], [3.46, 4.68, 24.66], [2.1, 7.04, 24.68], [7.45, 2.32, 24.74], [6.18, 4.69, 24.66], [4.69, 7.06, 24.67], [-2.21, 7.26, 13.72], [1.72, 4.69, 13.58], [8.82, 2.18, 13.5], [-3.71, 2.81, 13.96], [0.54, 7.0, 13.64], [3.5, 2.59, 13.65], [-4.97, 5.14, 13.85], [-0.28, 2.39, 13.91], [1.05, 5.78, 14.6], [4.34, 1.6, 14.63], [-4.11, 4.17, 14.78], [-0.27, 0.93, 14.64], [5.69, 2.38, 15.1], [2.12, 6.42, 15.62], [1.21, 0.86, 15.22], [-2.69, 4.88, 15.28], [-0.12, 5.06, 15.46], [3.6, 1.21, 16.03], [4.67, 6.0, 16.13], [8.15, 3.04, 15.83], [6.7, 2.57, 16.35], [3.19, 5.91, 16.71], [2.09, 0.97, 16.55], [-1.45, 4.87, 16.35], [-0.0, 8.16, 17.08], [2.84, 4.38, 17.06], [-4.85, 6.59, 17.3], [-1.48, 3.43, 17.08], [-1.5, 6.02, 17.48], [1.64, 2.15, 17.57], [3.19, 6.84, 18.02], [6.33, 3.71, 17.45], [-0.75, 7.26, 18.19], [2.24, 3.49, 18.26], [-5.6, 5.87, 18.53], [-2.28, 2.54, 18.18], [4.88, 1.05, 18.98], [1.15, 4.36, 19.08], [2.62, 9.05, 19.1], [6.11, 5.79, 18.97], [0.4, 6.82, 19.23], [3.41, 3.16, 19.3], [-4.44, 5.72, 19.64], [-1.19, 2.02, 19.24], [1.16, 5.67, 20.04], [4.36, 2.12, 20.05], [-3.56, 4.48, 20.19], [-0.43, 0.88, 20.11], [5.57, 2.98, 20.67], [2.62, 6.12, 20.57], [0.97, 1.38, 20.73], [-2.1, 4.89, 20.76], [0.35, 5.42, 21.41], [3.55, 1.34, 21.21], [5.08, 6.22, 21.41], [8.07, 2.75, 21.32], [8.53, 3.19, 1.29], [-2.31, 3.19, 1.3], [-3.65, 5.55, 1.26], [1.77, 0.84, 1.29], [0.41, 3.19, 1.32], [-0.95, 5.55, 1.28], [-2.29, 7.87, 1.27], [3.12, 3.19, 1.3], [1.76, 5.53, 1.27], [0.41, 7.88, 1.32], [5.82, 3.22, 1.31], [4.47, 5.54, 1.28], [3.1, 7.88, 1.31], [-6.34, 7.13, 3.43], [-0.93, 2.43, 3.44], [-2.29, 4.78, 3.41], [-3.63, 7.12, 3.41], [1.78, 2.43, 3.42], [0.43, 4.78, 3.42], [-0.93, 7.12, 3.43], [4.48, 2.43, 3.42], [3.13, 4.78, 3.43], [1.77, 7.11, 3.42], [7.19, 2.44, 3.44], [5.82, 4.78, 3.43], [4.49, 7.12, 3.42], [8.56, 3.23, 5.56], [-2.26, 3.24, 5.56], [-3.62, 5.58, 5.56], [1.8, 0.89, 5.56], [0.44, 3.24, 5.56], [-0.92, 5.58, 5.56], [-2.26, 7.92, 5.56], [3.15, 3.24, 5.56], [1.79, 5.58, 5.57], [0.44, 7.92, 5.56], [5.85, 3.24, 5.58], [4.5, 5.58, 5.55], [3.15, 7.92, 5.56], [0.47, 0.13, 7.69], [-0.9, 2.48, 7.7], [-2.25, 4.81, 7.69], [-3.59, 7.16, 7.69], [1.81, 2.47, 7.68], [0.45, 4.82, 7.69], [-0.9, 7.16, 7.7], [4.52, 2.48, 7.69], [3.17, 4.82, 7.7], [1.8, 7.16, 7.69], [7.2, 2.48, 7.68], [5.86, 4.82, 7.69], [4.51, 7.15, 7.69], [8.58, 3.26, 9.79], [-2.24, 3.26, 9.84], [-3.6, 5.61, 9.82], [1.85, 0.92, 9.83], [0.48, 3.24, 9.81], [-0.9, 5.63, 9.85], [-2.22, 7.95, 9.83], [3.18, 3.28, 9.81], [1.82, 5.61, 9.81], [0.45, 7.95, 9.82], [5.89, 3.27, 9.85], [4.53, 5.6, 9.85], [3.18, 7.93, 9.8], [-6.33, 7.13, 11.78], [-2.23, 4.84, 11.84], [-3.49, 7.16, 11.88], [1.88, 2.49, 11.86], [0.51, 4.78, 11.82], [-0.88, 7.15, 12.12], [4.48, 2.53, 11.83], [3.1, 4.84, 11.87], [1.76, 7.2, 11.82], [7.32, 2.52, 11.87], [5.87, 4.86, 11.91], [4.52, 7.21, 11.87], [-0.8, 2.46, 11.84], [-1.86, 3.34, 13.92]]}, "notes_on_the_results": {"doubts": ["For Cu as an interstitial, or on a site beside an interstitial Ru atom, at the interface: in its lowest form the two sides have sheared by 0.4 Å, which one defect couldn't do to a wide interface, so its energy depends on the cell's coverage."]}, "run_times": ["search for forms and paths on the learned potential PET-MAD, 23 runs (95 to 160 atoms): 2 to 3,589 s each on 8 vCPUs (AMD EPYC, Intel Xeon).", "search for forms and paths on the learned potential PET-MAD, 2 runs (158 to 160 atoms): 7,397 to 8,881 s each on 16 vCPUs (AMD EPYC).", "r²SCAN relaxations of forms, paths and saddles in the DFT code, 65 runs (158 to 160 atoms): 162 to 5,987 s each on 16 vCPUs (AMD EPYC).", "r²SCAN single point, with a search for lower electronic states, in the DFT code, 12 runs (158 to 160 atoms): 54 to 106 s each on one H200.", "PBEsol stresses of the perfect crystal, for its lattice, in the DFT code (2 atoms): 13 s on 16 vCPUs (AMD EPYC).", "PBEsol single point, with a search for lower electronic states, in the DFT code, 7 runs (158 to 160 atoms): 24 to 32 s each on one H200.", "RPBE stresses of the perfect crystal, for its lattice, in the DFT code (2 atoms): 13 s on 16 vCPUs (AMD EPYC).", "RPBE single point, with a search for lower electronic states, in the DFT code, 5 runs (159 to 160 atoms): 28 to 35 s each on one H200.", "r²SCAN single point, with a search for lower electronic states, in the DFT code, 3 runs (158 to 159 atoms): 56 to 64 s each on one H100.", "PBEsol single point, with a search for lower electronic states, in the DFT code (158 atoms): 36 s on one H100.", "RPBE single point, with a search for lower electronic states, in the DFT code, 3 runs (158 atoms): 30 to 32 s each on one H100.", "r²SCAN relaxations of forms, paths and saddles in the DFT code, 7 runs (95 to 96 atoms): 197 to 1,782 s each on 8 vCPUs (AMD EPYC, Intel Xeon).", "r²SCAN single point, with a search for lower electronic states, in the DFT code, 2 runs (96 atoms): 357 to 807 s each on 16 vCPUs (AMD EPYC, Intel Xeon).", "PBEsol single point, with a search for lower electronic states, in the DFT code, 5 runs (95 to 96 atoms): 311 to 962 s each on 8 vCPUs (AMD EPYC, Intel Xeon).", "RPBE single point, with a search for lower electronic states, in the DFT code, 5 runs (95 to 96 atoms): 413 to 1,131 s each on 8 vCPUs (AMD EPYC, Intel Xeon).", "r²SCAN single point, with a search for lower electronic states, in the DFT code, 4 runs (95 atoms): 1,528 to 3,726 s each on 8 vCPUs (Intel Xeon)."]}